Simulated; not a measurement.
{"formula": "Ba4PuRu3O12", "space_group": "R-3m", "property": "Bader charges", "method": {"name": "r²SCAN+U (U = 1 eV on Pu), with Bader's analysis of the density", "program": "our DFT code", "known_error": "In our tests on over 100 crystals, our DFT code's and VASP's mean charges of an element differed by 0.01 e in the median, and by about 0.3 e at most, in perchlorates, where our DFT code's match a calculation with all the electrons."}, "notes": ["Sites are numbered by element in the order of the structure's list, and are given only where an element's atoms differ by 0.05 e or more.", "A Bader charge is not an oxidation state: in a salt it's usually smaller, and in an alloy it also counts how the atoms share the space.", "Our own script averages the atoms' charges, and gives any maximum of the density on a bond between two like atoms of a non-metal or metalloid to those atoms.", "Electrons between the atoms, as in an electride, count as an atom's unless the density has a maximum there.", "The values leave out spin–orbit coupling.", "The remaining notes are on the crystal's structure and ground state.", "The magnetic orders were compared without spin–orbit coupling, which is strong on Ru, and can change which is lowest.", "r²SCAN+U can choose the wrong magnetic order, or give one to a crystal that really has none."], "caution": "The crystal's structure or ground state is in some doubt; see the notes after the results.", "values": {"mean_charges_e": {"Ba": 1.62, "Pu": 2.4, "Ru": 1.72, "O": -1.17}, "charges_of_unlike_sites_e": {"Ru1": 1.55, "Ru2": 1.81, "O1": -1.14, "O2": -1.2}, "mean_basin_volumes_Å3": {"Ba": 22.9, "Pu": 15.1, "Ru": 10.3, "O": 12.9}}, "structure": {"cell": {"a": 5.875, "c": 29.312}, "sites": [["Ba", "6c", 0, 0, 0.1313], ["Ba", "6c", 0, 0, 0.2824], ["Pu", "3a", 0, 0, 0], ["Ru", "3b", 0, 0, 0.5], ["Ru", "6c", 0, 0, 0.4145], ["O", "18h", 0.1556, 0.8444, 0.457], ["O", "18h", 0.1587, 0.8413, 0.6234]], "relaxed_in": "r²SCAN+U (U = 1 eV on Pu)", "starting_structure": "a guess, made by putting other elements into another crystal's structure, and relaxing or resizing it with learned potentials"}, "ground_state": {"method": "r²SCAN+U", "program": "our DFT code", "energy_above_hull_meV_per_atom": 2, "magnetic_order": "ferrimagnetic"}, "notes_on_the_results": {"notes": ["The remaining notes are on the crystal's structure and ground state.", "The ground state's moments on plutonium are the spins alone, without the orbital moments that spin–orbit coupling brings. The real moments on plutonium, and their order, may be quite different, or they may vanish.", "The crystal comes out as a metal with its U, which suits insulators: a U favours moments, and an order of charges or orbitals that would open a gap can be missed."]}, "run_times": {"this_property": ["Our DFT code, r²SCAN+U single point with Bader charges (20 atoms, 338 k-points, spin-polarised): 72 s on 16 vCPUs (Intel Xeon)."]}}